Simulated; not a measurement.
{"formula": "La5Rh3Ga2", "space_group": "I2_13", "property": "orbital make-up of the electronic states", "method": {"name": "r²SCAN, with Löwdin's projections of the states", "program": "our DFT code", "known_error": "In our tests on 61 crystals, our DFT code and VASP agreed within 0.05 eV on a centre and 1 point on a share nine times in ten, but another choice of orbitals often changes a share by 10 to 60% of itself, and typically moves a centre by 0.1 eV, or by 0.3 for an early metal's d and 0.7 for a metal's p."}, "notes": ["Our DFT code projects the states on free atoms' orbitals, made orthogonal by Löwdin's method, and our own script averages over energy, so counts and shares are approximate.", "A shell's centre is the mean energy of the middle 80% of its filled states, over all its element's atoms, and its marks are the means around their 10% and 90% points. Its count includes its share of the bonds, so a formally empty shell has one too.", "Energies are from the Fermi level, and states are counted down to −12 eV, or −17 for La 5d, Ga 4s and Ga 4p. A shell may have gaps between its marks, so its centre is a mean and needn't be a level. Weight in a distant band can pull a mark far out, and the centre too.", "Densities of states are of both spins, and are converged to about 5%, except beside narrow peaks and in dips. Those at the Fermi level are averaged over about 0.1 eV, so beside a steep edge they take in its tail.", "The rest of the states lies in shells that aren't named, such as most elements' outer s, or in no orbital, as between the atoms. Most metals' empty p shells aren't projected on, so their neighbours' counts and shares take in part of that weight.", "The d shell of La is wide enough to take in part of the neighbours' states, so its weight in the filled states and at the Fermi level can be too high.", "The f shell of La is empty in the free atom, so its count is mixed in from other states, and its weight in the filled states and at the Fermi level depends much on the projection."], "caution": "The crystal's structure or ground state is in some doubt; see the notes after the results.", "values": {"filled_shells": {"La 5d": {"electrons_per_atom": 2.1, "centre_eV": -2.1, "lower_mark_eV": -4.3, "upper_mark_eV": -0.3}, "La 4f": {"electrons_per_atom": 0.2, "centre_eV": -1.83, "lower_mark_eV": -3.2, "upper_mark_eV": -0.2}, "Rh 4d": {"electrons_per_atom": 8.3, "centre_eV": -2.74, "lower_mark_eV": -3.4, "upper_mark_eV": -1.8}, "Ga 4s": {"electrons_per_atom": 1.2, "centre_eV": -6.45, "lower_mark_eV": -7.1, "upper_mark_eV": -3.1}, "Ga 4p": {"electrons_per_atom": 2.1, "centre_eV": -2.12, "lower_mark_eV": -3.6, "upper_mark_eV": -0.4}}, "states_at_the_fermi_level_per_eV_per_atom": 1.08, "mean_states_per_eV_per_atom_in_ranges_from_the_fermi_level": {"−1.5 to 0 eV": 0.56, "−0.3 to 0 eV": 0.72, "0 to 0.3 eV": 1.02, "0 to 1.5 eV": 0.91}, "shares_at_the_fermi_level_percent": {"La 5d": 53, "Ga 4p": 15, "Rh 4d": 12, "La 4f": 6, "Ga 4s": 1, "the rest": 13}, "states_at_the_fermi_level_per_eV_per_atom_of_its_element": {"La 5d": 1.15, "La 4f": 0.14, "Rh 4d": 0.43, "Ga 4s": 0.042, "Ga 4p": 0.8}}, "structure": {"cell": {"a": 9.973}, "sites": [["La", "8a", 0.1094, 0.1094, 0.1094], ["La", "12b", 0.4469, 0, 0.25], ["Rh", "12b", 0.8733, 0, 0.25], ["Ga", "8a", 0.2975, 0.2975, 0.2975]], "relaxed_in": "r²SCAN", "starting_structure": "a guess, made by putting other elements into another crystal's structure, and relaxing or resizing it with learned potentials"}, "ground_state": {"method": "r²SCAN", "program": "our DFT code", "energy_above_hull_meV_per_atom": 0, "magnetic_order": "ferromagnetic", "kind_of_order_is_decided_in_this_method": false}, "notes_on_the_results": {"notes": ["Within 1.5 eV of the Fermi level the density of states, per eV and atom and averaged over about 0.1 eV, is highest (1.44) at the upper end of that range. Within 1.5 eV of the Fermi level it is lowest (0.44) at −1.10 eV.", "The remaining notes are on the crystal's structure and ground state.", "The magnetic order is undecided, since the lowest states are too close to rank with confidence. DFT often gives a metal weak moments that the real one lacks, so this one's may not be real."]}, "run_times": {"this_property": ["Our DFT code, r²SCAN single point with density of states (20 atoms, 5×5×5 k-mesh, 10×10×10 k-mesh for the density of states, spin-polarised): 4.9 min on 16 vCPUs (Intel Xeon)."]}}